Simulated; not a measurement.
{"subject": "Diffusion of B along the (10-11)[1-210] symmetric tilt boundary of Ru (hcp)", "series": ["Solutes and the host's own atoms diffusing along the (10-11)[1-210] symmetric tilt boundary of Ru (hcp), in which the moving element changes", "Diffusion of B along grain boundaries of Ru (hcp), in which the boundary changes", "Diffusion of B along the (10-11)[1-210] symmetric tilt boundary of metals, in which the host changes"], "method": "Plane-wave PAW r²SCAN, at a cutoff of 450 eV, with no spin–orbit coupling, zero-point energy, tunnelling or entropy. The periodic cell has 140 sites and one defect, 8.3 Å from its images. Its size is fixed, as are the atoms at its second boundary, 14.4 Å away. The perfect crystal's cell has 96 sites, and meshes that are about as dense. A learned potential proposed the defect's forms and the hops between them, some of several atoms at once, within about 4.5 Å of the boundary. An optimiser of ours then relaxed on r²SCAN's forces the forms that might be lowest, and the forms and saddles of the lowest routes, aiming at 0.03 eV/Å, on 6 k-points and with a Gaussian smearing of 0.25 eV. Those runs had no spin. Hops in which atoms pass from site to site in a ring round the cell were left out. Each relaxed hop was traced from end to end, in steps that move no atom by more than about 1 Å, so a short one may have no points but its ends and its top. No frequencies were calculated. Each energy is a single point on 29 k-points, with a search for lower electronic states, extrapolated from a smearing of 0.15 eV. There the program solves a few k-points and interpolates to the rest, and the search's trials take a coarser mesh. The other methods are such single points on r²SCAN's deciding structures, on 29 k-points, scaled to their own volume of Ru: PBEsol (360 eV, lengths × 0.9954) and RPBE (360 eV, lengths × 1.0116). Lengths, charges and moments are r²SCAN's. A route is a chain of hops that carries B on without end, at least partly along the named direction, and its migration barrier is its highest point over that defect's lowest form. Each activation energy counts from the lowest state in its own cell, so where the boundary binds the mover it can have a higher one than the crystal and still carry more. An activation energy adds the cost of forming that defect from the lowest state of B in the same cell, with the host's atoms taken from or given to the perfect crystal. B was made to travel only as an interstitial.", "known_errors": "In random cases without a gap, a second search, twice as hard and on another potential, changed the easiest direction's value by 0.03 eV on average (2% of the mean value), and by over 0.1 eV in 4 of 32, and the other direction's by 0.02 eV on average (1% of the mean value), and by over 0.1 eV in 3 of 32. In tests, mostly of metals' grain boundaries, a new search in a cell of about twice the area changed the easiest direction's value by 0.15 eV on average (8% of the mean value), and by over 0.1 eV in 7 of 12, and the other direction's by 0.13 eV on average (6% of the mean value), and by over 0.1 eV in 3 of 11. One ordered boundary or interface at 0 K isn't a real one, which is more disordered and has many routes.", "lab_check": "This sort missed its lab check, of activation energies in metals. Differences between guests in one metal were off by 0.41 eV, or 148% of their measured size. Differences between metals' self-diffusion were off by 0.50 eV, or 54% of their measured size. Most guests' measurements are of the triple product, which includes segregation, and were compared with the route's top over the guest in the perfect crystal. The median of three of our higher-energy boundaries stood for a polycrystal. Each was taken in its easiest direction, though a real polycrystal needs the harder ones too.", "clean_boundary": {"method": "r²SCAN", "crystal": "hcp", "disorientation_deg": 57.59, "energy_J_m2": 0.591, "excess_volume_A": 0.06, "work_of_separation_J_m2": 5.73, "roomiest_hole_radius_A": 1.89, "roomiest_hole_radius_in_the_bulk_A": 1.89, "repeat_in_coincidence_cells": 1, "found_by": "A search of 1,969 trials on interatomic potentials, ranked by the learned PET-MAD, varied the grains' slide, the boundary's number of atoms and its repeat, at the crystal's composition. r²SCAN relaxed the lowest candidates, and this is the lowest of those that ended soundly, or the simplest that ties with it."}, "in_the_perfect_crystal": [{"defect": "B on a site", "searched": {"PET-MAD": {"starts": 5, "forms": 1}, "r²SCAN": {"forms": 1}}, "forms": [{"form": "A", "B": {"neighbours_A": {"Ru": [2.2, 2.2, 2.42, 2.43, 2.51, 2.52]}, "next_atom_beyond_those_A": 2.78, "Voronoi_volume_A3": 12.8, "from_the_nearest_Ru_site_A": 0.63, "Bader_charge_e": -0.16}, "over_the_lowest_form_eV": {"r²SCAN": 0.0}}], "lowest_form_over_the_lowest_state_of_B_here_eV": {"r²SCAN": 1.07, "PBEsol": 1.0, "RPBE": 1.1}}, {"defect": "B as an interstitial", "searched": {"PET-MAD": {"starts": 19, "forms": 2, "paths": 4}, "r²SCAN": {"forms": 1, "paths": 1}}, "forms": [{"form": "A", "B": {"neighbours_A": {"Ru": [2.01, 2.02, 2.02, 2.02, 2.02, 2.02]}, "next_atom_beyond_those_A": 3.33, "Voronoi_volume_A3": 8.2, "Bader_charge_e": -0.12}, "over_the_lowest_form_eV": {"r²SCAN": 0.0}}], "lowest_form_over_the_lowest_state_of_B_here_eV": {"r²SCAN": 0.0, "PBEsol": 0.0, "RPBE": 0.0}, "main_hops": [{"hop": 1, "between_forms": ["A", "A"], "atoms_that_move_A": [["B", 2.13]], "B_at_the_top": {"neighbours_A": {"Ru": [1.87, 1.87, 1.87]}, "next_atom_beyond_those_A": 2.62, "Voronoi_volume_A3": 9.5, "Bader_charge_e": 0.65}, "top_over_its_two_ends_eV": {"r²SCAN": [1.75, 1.75]}, "top_over_the_lowest_form_eV": {"r²SCAN": 1.75}}], "lowest_route_in_any_direction": {"hops_in_a_repeat": 2, "repeat_A": 4.26, "highest_hop": 1, "migration_barrier_eV": {"r²SCAN": 1.75, "PBEsol": 1.81, "RPBE": 1.67}}}], "at_the_boundary": [{"defect": "B on a site", "searched": {"PET-MAD": {"starts": 22, "forms": 8}, "r²SCAN": {"forms": 1}}, "forms": [{"form": "A", "B": {"height_A": 0.0, "neighbours_A": {"Ru": [2.36, 2.39, 2.39, 2.41, 2.42, 2.44, 2.58, 2.76, 2.76, 2.82, 3.03]}, "next_atom_beyond_those_A": 3.48, "Voronoi_volume_A3": 12.1, "from_the_nearest_Ru_site_A": 0.34, "Bader_charge_e": -0.24}, "over_the_lowest_form_eV": {"r²SCAN": 0.0}}], "lowest_form_over_the_lowest_state_of_B_here_eV": {"r²SCAN": 0.38, "PBEsol": 0.27, "RPBE": 0.45}}, {"defect": "B as an interstitial", "searched": {"PET-MAD": {"starts": 46, "forms": 4, "paths": 33}, "r²SCAN": {"forms": 2, "paths": 3, "further_tops_looked_at": 1}}, "forms": [{"form": "A", "B": {"height_A": 1.78, "neighbours_A": {"Ru": [2.02, 2.02, 2.03, 2.03, 2.05, 2.25]}, "next_atom_beyond_those_A": 3.16, "Voronoi_volume_A3": 9.0, "Bader_charge_e": -0.09}, "over_the_lowest_form_eV": {"r²SCAN": 0.0}}, {"form": "B", "B": {"height_A": 3.05, "neighbours_A": {"Ru": [2.02, 2.02, 2.03, 2.04, 2.04, 2.04]}, "next_atom_beyond_those_A": 3.14, "Voronoi_volume_A3": 8.4, "Bader_charge_e": -0.13}, "over_the_lowest_form_eV": {"r²SCAN": 0.34}}], "lowest_form_over_the_lowest_state_of_B_here_eV": {"r²SCAN": 0.0, "PBEsol": 0.0, "RPBE": 0.0}, "main_hops": [{"hop": 1, "between_forms": ["A", "A"], "atoms_that_move_A": [["B", 2.7]], "B_at_the_top": {"height_A": 1.01, "neighbours_A": {"Ru": [1.9, 1.91, 2.05, 2.1, 2.19]}, "next_atom_beyond_those_A": 2.8, "Voronoi_volume_A3": 9.8, "Bader_charge_e": 0.17}, "top_over_its_two_ends_eV": {"r²SCAN": [1.13, 1.13]}, "top_over_the_lowest_form_eV": {"r²SCAN": 1.13}}, {"hop": 2, "between_forms": ["A", "B"], "atoms_that_move_A": [["B", 3.42]], "B_at_the_top": {"height_A": 2.07, "neighbours_A": {"Ru": [1.86, 1.88, 2.03, 2.24, 2.28]}, "next_atom_beyond_those_A": 2.69, "Voronoi_volume_A3": 9.6, "Bader_charge_e": 0.36}, "top_over_its_two_ends_eV": {"r²SCAN": [1.86, 1.52]}, "top_over_the_lowest_form_eV": {"r²SCAN": 1.86}}, {"hop": 3, "between_forms": ["B", "A"], "atoms_that_move_A": [["B", 2.36]], "B_at_the_top": {"height_A": 2.58, "neighbours_A": {"Ru": [1.89, 1.89, 1.89]}, "next_atom_beyond_those_A": 2.55, "Voronoi_volume_A3": 9.7, "Bader_charge_e": 0.56}, "top_over_its_two_ends_eV": {"r²SCAN": [1.76, 2.1]}, "top_over_the_lowest_form_eV": {"r²SCAN": 2.1}}], "lowest_route_along_[1-210]": {"hops_in_a_repeat": 1, "repeat_A": {"[1-210]": 2.7, "[10-1-2]": 0.0}, "highest_hop": 1, "migration_barrier_eV": {"r²SCAN": 1.13, "PBEsol": 1.19, "RPBE": 1.07}}, "lowest_route_along_[10-1-2]": {"hops_in_a_repeat": 2, "repeat_A": {"[1-210]": 1.35, "[10-1-2]": 4.86}, "highest_hop": 3, "migration_barrier_eV": {"r²SCAN": 2.1, "PBEsol": 2.18, "RPBE": 1.98}}}], "result": {"in the perfect crystal": {"carried_in_r²SCAN_by": "B as an interstitial", "activation_energy_eV": {"r²SCAN": 1.75, "PBEsol": 1.81, "RPBE": 1.67}}, "along [1-210]": {"carried_in_r²SCAN_by": "B as an interstitial", "activation_energy_eV": {"r²SCAN": 1.13, "PBEsol": 1.19, "RPBE": 1.07}}, "along [10-1-2]": {"carried_in_r²SCAN_by": "B as an interstitial", "activation_energy_eV": {"r²SCAN": 2.1, "PBEsol": 2.18, "RPBE": 1.98}}, "segregation_energy_eV_negative_if_bound": {"r²SCAN": -0.52, "PBEsol": -0.55, "RPBE": -0.47}, "easiest_top_over_the_lowest_state_in_the_perfect_crystal_eV": {"r²SCAN": 0.61, "PBEsol": 0.64, "RPBE": 0.61}, "easiest_direction_less_the_perfect_crystal_eV": {"r²SCAN": -0.62, "PBEsol": -0.62, "RPBE": -0.59}, "agreement": "The methods agree on the sign. In r²SCAN, PBEsol and RPBE the activation energy is lower along the boundary. They span 0.03 eV, or 5% of the largest.", "with_the_segregation_energy_counted": {"about": "That difference plus the segregation energy is the change in the activation energy of the flux of B, while it's dilute and in equilibrium with the perfect crystal. A strongly bound one soon fills its sites, and then gains less.", "easiest_direction_less_the_perfect_crystal_eV": {"r²SCAN": -1.14, "PBEsol": -1.17, "RPBE": -1.06}, "agreement": "The methods agree on the sign. In r²SCAN, PBEsol and RPBE that flux has a lower activation energy along the boundary. They span 0.11 eV, or 9% of the largest."}, "log10_rates": {"about": "The common logarithm of (kT/h) exp(−E/kT), per second, with that activation energy as E. The prefactor is assumed, and entropies and correlation are left out, so it may be off by a few powers of ten.", "at_100_C": {"easiest direction": {"r²SCAN": -2.4, "PBEsol": -3.2, "RPBE": -1.6, "spread": 1.6}, "perfect crystal": {"r²SCAN": -10.7, "PBEsol": -11.6, "RPBE": -9.7, "spread": 1.9}}, "at_400_C": {"easiest direction": {"r²SCAN": 4.7, "PBEsol": 4.2, "RPBE": 5.1, "spread": 0.9}, "perfect crystal": {"r²SCAN": 0.0, "PBEsol": -0.4, "RPBE": 0.6, "spread": 1.0}}}}, "structures": {"of": "B as an interstitial, at the boundary, relaxed in r²SCAN", "cell_A": [[6.7603, -4.8633, 0.0], [6.7603, 4.8633, 0.0], [0.0, 0.0, 28.8611]], "boundary_at_z_A": 14.43, "symbols": "Ru Ru Ru Ru Ru Ru Ru Ru Ru Ru Ru Ru Ru Ru Ru Ru Ru Ru Ru Ru Ru Ru Ru Ru Ru Ru Ru Ru Ru Ru Ru Ru Ru Ru Ru Ru Ru Ru Ru Ru Ru Ru Ru Ru Ru Ru Ru Ru Ru Ru Ru Ru Ru Ru Ru Ru Ru Ru Ru Ru Ru Ru Ru Ru Ru Ru Ru Ru Ru Ru Ru Ru Ru Ru Ru Ru Ru Ru Ru Ru Ru Ru Ru Ru Ru Ru Ru Ru Ru Ru Ru Ru Ru Ru Ru Ru Ru Ru Ru Ru Ru Ru Ru Ru Ru Ru Ru Ru Ru Ru Ru Ru Ru Ru Ru Ru Ru Ru Ru Ru Ru Ru Ru Ru Ru Ru Ru Ru Ru Ru Ru Ru Ru Ru Ru Ru Ru Ru Ru Ru B", "lowest_form_A": [[2.03, 2.2, 0.0], [0.68, 4.43, 0.0], [0.68, 0.77, 1.88], [0.68, 0.77, 26.98], [4.73, 2.2, 0.0], [3.38, 4.43, 0.0], [3.38, 0.77, 1.88], [3.38, 0.77, 26.98], [7.44, 2.2, 0.0], [6.08, 4.43, 0.0], [6.08, 0.77, 1.88], [6.08, 0.77, 26.98], [10.14, 2.2, 0.0], [8.79, 4.43, 0.0], [8.79, 0.77, 1.88], [8.79, 0.77, 26.98], [12.84, 2.2, 0.0], [11.49, 4.43, 0.0], [11.49, 0.77, 1.88], [11.49, 0.77, 26.98], [0.67, 3.35, 2.27], [2.03, 1.86, 3.97], [-0.68, 4.48, 4.29], [0.68, 2.99, 6.01], [2.02, 0.75, 6.35], [-0.68, 4.12, 8.05], [0.67, 1.88, 8.4], [2.02, 0.39, 10.12], [-0.68, 3.01, 10.43], [0.66, 1.51, 12.13], [0.65, 4.11, 12.5], [-0.7, 2.66, 14.37], [0.67, 0.41, 14.42], [0.6, 4.14, 16.33], [0.59, 1.4, 16.77], [-0.69, 2.99, 18.44], [2.02, 0.35, 18.75], [0.68, 1.86, 20.46], [-0.68, 4.1, 20.82], [2.03, 0.74, 22.51], [0.68, 2.98, 22.86], [-0.68, 4.47, 24.57], [2.03, 1.85, 24.89], [0.68, 3.34, 26.59], [3.38, 3.35, 2.27], [4.73, 1.86, 3.97], [2.03, 4.48, 4.29], [3.38, 2.99, 6.0], [4.73, 0.75, 6.35], [2.03, 4.12, 8.05], [3.38, 1.88, 8.4], [4.73, 0.39, 10.1], [2.02, 3.01, 10.43], [3.38, 1.52, 12.13], [3.4, 4.11, 12.5], [2.02, 2.68, 14.16], [3.38, 0.41, 14.42], [3.45, 4.14, 16.33], [3.46, 1.4, 16.77], [2.02, 2.99, 18.44], [4.74, 0.37, 18.76], [3.37, 1.86, 20.46], [2.03, 4.11, 20.81], [4.73, 0.74, 22.51], [3.38, 2.98, 22.86], [2.03, 4.47, 24.57], [4.73, 1.85, 24.9], [3.38, 3.34, 26.59], [6.08, 3.35, 2.27], [7.44, 1.86, 3.97], [4.73, 4.48, 4.29], [6.08, 2.99, 6.0], [7.43, 0.75, 6.35], [4.73, 4.12, 8.05], [6.08, 1.88, 8.4], [7.43, 0.39, 10.11], [4.73, 3.01, 10.43], [6.08, 1.53, 12.13], [6.08, 4.11, 12.52], [4.74, 2.66, 14.37], [6.07, 0.41, 14.42], [6.06, 4.05, 16.29], [6.07, 1.52, 16.72], [4.74, 2.99, 18.44], [7.43, 0.37, 18.75], [6.08, 1.86, 20.47], [4.73, 4.1, 20.82], [7.44, 0.74, 22.51], [6.08, 2.98, 22.86], [4.73, 4.47, 24.57], [7.44, 1.85, 24.9], [6.08, 3.34, 26.59], [8.79, 3.35, 2.27], [10.14, 1.86, 3.97], [7.43, 4.48, 4.29], [8.79, 2.99, 6.0], [10.14, 0.75, 6.35], [7.44, 4.12, 8.05], [8.78, 1.88, 8.39], [10.14, 0.39, 10.11], [7.43, 3.01, 10.44], [8.78, 1.53, 12.13], [8.78, 4.1, 12.53], [7.43, 2.66, 14.42], [8.78, 0.42, 14.41], [8.78, 4.05, 16.31], [8.78, 1.51, 16.7], [7.43, 2.98, 18.42], [10.14, 0.37, 18.75], [8.78, 1.86, 20.46], [7.43, 4.1, 20.81], [10.14, 0.74, 22.51], [8.79, 2.98, 22.86], [7.44, 4.47, 24.57], [10.14, 1.85, 24.9], [8.79, 3.34, 26.59], [11.49, 3.35, 2.27], [12.84, 1.86, 3.97], [10.14, 4.48, 4.29], [11.49, 2.99, 6.0], [12.84, 0.75, 6.35], [10.14, 4.12, 8.05], [11.49, 1.88, 8.4], [12.84, 0.39, 10.1], [10.14, 3.01, 10.44], [11.49, 1.53, 12.13], [11.48, 4.11, 12.52], [10.14, 2.66, 14.42], [11.49, 0.41, 14.42], [11.5, 4.05, 16.3], [11.5, 1.52, 16.72], [10.14, 2.98, 18.42], [12.83, 0.37, 18.76], [11.49, 1.86, 20.47], [10.14, 4.1, 20.81], [12.84, 0.74, 22.51], [11.49, 2.98, 22.86], [10.14, 4.47, 24.57], [12.84, 1.85, 24.9], [11.49, 3.34, 26.59], [8.78, -2.16, 16.21]], "top_of_the_easiest_route_A": [[2.03, 2.2, 0.0], [0.68, 4.43, 0.0], [0.68, 0.77, 1.88], [0.68, 0.77, 26.98], [4.73, 2.2, 0.0], [3.38, 4.43, 0.0], [3.38, 0.77, 1.88], [3.38, 0.77, 26.98], [7.44, 2.2, 0.0], [6.08, 4.43, 0.0], [6.08, 0.77, 1.88], [6.08, 0.77, 26.98], [10.14, 2.2, 0.0], [8.79, 4.43, 0.0], [8.79, 0.77, 1.88], [8.79, 0.77, 26.98], [12.84, 2.2, 0.0], [11.49, 4.43, 0.0], [11.49, 0.77, 1.88], [11.49, 0.77, 26.98], [0.67, 3.35, 2.27], [2.02, 1.86, 3.96], [-0.69, 4.48, 4.28], [0.66, 3.0, 6.0], [2.0, 0.76, 6.34], [-0.7, 4.13, 8.04], [0.64, 1.88, 8.39], [2.0, 0.4, 10.1], [-0.72, 3.02, 10.42], [0.64, 1.53, 12.11], [0.66, 4.14, 12.47], [-0.89, 2.7, 14.04], [0.65, 0.45, 14.45], [0.72, 4.16, 16.41], [0.74, 1.3, 16.96], [-0.66, 2.98, 18.45], [2.12, 0.32, 18.82], [0.7, 1.85, 20.48], [-0.66, 4.09, 20.82], [2.05, 0.73, 22.52], [0.69, 2.97, 22.86], [-0.66, 4.46, 24.58], [2.04, 1.85, 24.9], [0.68, 3.34, 26.59], [3.37, 3.35, 2.27], [4.72, 1.86, 3.96], [2.01, 4.48, 4.28], [3.36, 3.0, 6.0], [4.71, 0.76, 6.34], [2.0, 4.13, 8.04], [3.35, 1.89, 8.38], [4.7, 0.41, 10.07], [1.99, 3.02, 10.42], [3.33, 1.55, 12.14], [3.35, 4.13, 12.5], [2.1, 2.7, 14.3], [3.36, 0.41, 14.43], [3.39, 4.07, 16.32], [3.4, 1.48, 16.73], [2.07, 2.98, 18.46], [4.75, 0.36, 18.75], [3.42, 1.85, 20.49], [2.06, 4.1, 20.82], [4.75, 0.73, 22.52], [3.4, 2.97, 22.87], [2.04, 4.46, 24.58], [4.74, 1.85, 24.9], [3.38, 3.34, 26.59], [6.08, 3.35, 2.27], [7.42, 1.86, 3.96], [4.72, 4.48, 4.28], [6.06, 3.0, 6.0], [7.41, 0.76, 6.34], [4.7, 4.13, 8.04], [6.06, 1.9, 8.38], [7.4, 0.41, 10.1], [4.69, 3.02, 10.42], [6.05, 1.55, 12.13], [6.06, 4.12, 12.53], [4.72, 2.64, 14.43], [6.06, 0.42, 14.41], [6.07, 4.04, 16.32], [6.1, 1.48, 16.71], [4.75, 2.97, 18.42], [7.46, 0.36, 18.77], [6.1, 1.84, 20.46], [4.75, 4.09, 20.83], [7.46, 0.73, 22.52], [6.1, 2.97, 22.86], [4.74, 4.46, 24.58], [7.45, 1.85, 24.9], [6.09, 3.34, 26.59], [8.78, 3.35, 2.27], [10.13, 1.86, 3.96], [7.42, 4.48, 4.28], [8.77, 3.0, 5.99], [10.12, 0.76, 6.34], [7.41, 4.13, 8.04], [8.75, 1.89, 8.38], [10.09, 0.4, 10.08], [7.4, 3.02, 10.43], [8.76, 1.54, 12.13], [8.74, 4.14, 12.53], [7.41, 2.67, 14.41], [8.76, 0.43, 14.42], [8.82, 4.04, 16.32], [8.83, 1.51, 16.71], [7.46, 2.97, 18.42], [10.18, 0.37, 18.74], [8.82, 1.85, 20.46], [7.46, 4.09, 20.82], [10.16, 0.73, 22.52], [8.81, 2.97, 22.86], [7.45, 4.46, 24.58], [10.15, 1.85, 24.9], [8.79, 3.34, 26.59], [11.48, 3.35, 2.27], [12.83, 1.86, 3.96], [10.13, 4.48, 4.28], [11.47, 3.0, 6.0], [12.82, 0.76, 6.34], [10.11, 4.13, 8.04], [11.46, 1.89, 8.39], [12.81, 0.4, 10.1], [10.1, 3.02, 10.41], [11.43, 1.51, 12.1], [11.4, 4.2, 12.42], [10.1, 2.66, 14.39], [11.46, 0.4, 14.42], [11.51, 4.08, 16.3], [11.55, 1.49, 16.72], [10.18, 2.97, 18.42], [12.83, 0.34, 18.78], [11.51, 1.85, 20.48], [10.17, 4.09, 20.83], [12.86, 0.72, 22.52], [11.51, 2.97, 22.87], [10.15, 4.46, 24.58], [12.86, 1.84, 24.9], [11.5, 3.34, 26.59], [7.12, -2.47, 15.44]]}, "run_times": ["search for forms and paths on the learned potential PET-MAD, 12 runs (96 to 141 atoms): 2 to 233 s each on 8 vCPUs (AMD EPYC, Intel Xeon).", "search for forms and paths on the learned potential PET-MAD (141 atoms): 803 s on 16 vCPUs (Intel Xeon).", "r²SCAN relaxations of forms, paths and saddles in the DFT code, in which at least one calculation stopped for want of memory, 5 runs: 748 to 1,317 s each on 8 vCPUs (AMD EPYC 9755).", "r²SCAN relaxations of forms, paths and saddles in the DFT code, 5 runs (140 to 141 atoms): 309 to 3,937 s each on 16 vCPUs (AMD EPYC, Intel Xeon, Intel Xeon 6975P-C).", "r²SCAN single point, with a search for lower electronic states, in the DFT code, 6 runs (140 to 141 atoms): 45 to 62 s each on one H100.", "PBEsol stresses of the perfect crystal, for its lattice, in the DFT code (2 atoms): 13 s on 16 vCPUs (AMD EPYC).", "PBEsol single point, with a search for lower electronic states, in the DFT code, 4 runs (140 to 141 atoms): 22 to 30 s each on one H100.", "RPBE stresses of the perfect crystal, for its lattice, in the DFT code (2 atoms): 13 s on 16 vCPUs (AMD EPYC).", "RPBE single point, with a search for lower electronic states, in the DFT code, 4 runs (140 to 141 atoms): 24 to 36 s each on one H100.", "r²SCAN relaxations of forms, paths and saddles in the DFT code, 6 runs (96 to 141 atoms): 165 to 4,024 s each on 8 vCPUs (AMD EPYC, AMD EPYC 9755, Intel Xeon).", "r²SCAN single point, with a search for lower electronic states, in the DFT code (140 atoms): 725 s on 16 vCPUs (AMD EPYC).", "PBEsol single point, with a search for lower electronic states, in the DFT code (140 atoms): 348 s on 16 vCPUs (AMD EPYC).", "RPBE single point, with a search for lower electronic states, in the DFT code (140 atoms): 343 s on 16 vCPUs (AMD EPYC).", "r²SCAN single point, with a search for lower electronic states, in the DFT code, 4 runs (96 to 97 atoms): 660 to 737 s each on 8 vCPUs (AMD EPYC).", "PBEsol single point, with a search for lower electronic states, in the DFT code, 4 runs (96 to 97 atoms): 238 to 326 s each on 8 vCPUs (AMD EPYC).", "RPBE single point, with a search for lower electronic states, in the DFT code, 4 runs (96 to 97 atoms): 251 to 402 s each on 8 vCPUs (AMD EPYC)."]}